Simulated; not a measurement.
{"formula": "Ba2Ni3Ge2", "space_group": "Pmma", "property": "orbital make-up of the electronic states", "method": {"name": "r²SCAN, with Löwdin's projections of the states", "program": "our DFT code", "known_error": "In our tests on 61 crystals, our DFT code and VASP agreed within 0.05 eV on a centre and 1 point on a share nine times in ten, but another choice of orbitals often changes a share by 10 to 60% of itself, and typically moves a centre by 0.1 eV, or by 0.3 for an early metal's d and 0.7 for a metal's p."}, "notes": ["Our DFT code projects the states on free atoms' orbitals, made orthogonal by Löwdin's method, and our own script averages over energy, so counts and shares are approximate.", "A shell's centre is the mean energy of the middle 80% of its filled states, over all its element's atoms, and its marks are the means around their 10% and 90% points. Its count includes its share of the bonds, so a formally empty shell has one too.", "Energies are from the Fermi level, and states are counted down to −12 eV, or −17 for Ba 5p, Ge 4s and Ge 4p. A shell may have gaps between its marks, so its centre is a mean and needn't be a level. Weight in a distant band can pull a mark far out, and the centre too.", "Densities of states are of both spins, and are converged to about 5%, except beside narrow peaks and in dips. Those at the Fermi level are averaged over about 0.1 eV, so beside a steep edge they take in its tail.", "The rest of the states lies in shells that aren't named, such as most elements' outer s, or in no orbital, as between the atoms. Most metals' empty p shells aren't projected on, so their neighbours' counts and shares take in part of that weight.", "The empty d shell of Ba is projected on for the shares, and not for the counts.", "The d shell of Ba is wide enough to take in part of the neighbours' states, so its weight at the Fermi level can be too high.", "These states are calculated without spin–orbit coupling, which would split Ba 5p."], "structure": {"cell": {"a": 9.355, "b": 4.096, "c": 7.791}, "sites": [["Ba", "2a", 0, 0, 0], ["Ba", "2f", 0.25, 0.5, 0.308], ["Ni", "2e", 0.25, 0, 0.658], ["Ni", "4j", 0.0776, 0.5, 0.6305], ["Ge", "2c", 0, 0, 0.5], ["Ge", "2f", 0.25, 0.5, 0.8425]], "relaxed_in": "r²SCAN", "starting_structure": "a guess, made by putting other elements into another crystal's structure, and relaxing or resizing it with learned potentials"}, "values": {"filled_shells": {"Ba 5p": {"electrons_per_atom": 5.9, "centre_eV": -13.99, "lower_mark_eV": -14.5, "upper_mark_eV": -13.3}, "Ni 3d": {"electrons_per_atom": 8.9, "centre_eV": -1.79, "lower_mark_eV": -3.2, "upper_mark_eV": -0.8}, "Ge 4s": {"electrons_per_atom": 1.6, "centre_eV": -8.85, "lower_mark_eV": -9.9, "upper_mark_eV": -5.3}, "Ge 4p": {"electrons_per_atom": 3.6, "centre_eV": -2.85, "lower_mark_eV": -5.2, "upper_mark_eV": -0.7}}, "states_at_the_fermi_level_per_eV_per_atom": 0.61, "mean_states_per_eV_per_atom_in_ranges_from_the_fermi_level": {"−1.5 to 0 eV": 1.28, "−0.3 to 0 eV": 0.77, "0 to 0.3 eV": 0.64, "0 to 1.5 eV": 0.66}, "shares_at_the_fermi_level_percent": {"Ni 3d": 49, "Ba 5d": 21, "Ge 4p": 21, "Ge 4s": 1, "the rest": 8}, "states_at_the_fermi_level_per_eV_per_atom_of_its_element": {"Ba 5d": 0.46, "Ni 3d": 0.7, "Ge 4s": 0.02, "Ge 4p": 0.45}}, "ground_state": {"method": "r²SCAN", "program": "our DFT code", "energy_above_hull_meV_per_atom": 93, "magnetic_order": "none"}, "notes_on_the_results": {"notes": ["Within 1.5 eV of the Fermi level the density of states, per eV and atom and averaged over about 0.1 eV, is highest (2.55) at −1.10 eV. It stays above half of that from −2.38 to −0.78 eV, which reaches beyond those 1.5 eV. Within 1.5 eV of the Fermi level it is lowest (0.32) at −0.45 eV."]}, "run_times": {"this_property": ["Our DFT code, r²SCAN single point with density of states, 2 runs (14 atoms, 180 k-points, 1,008-point k-mesh for the density of states): 80 to 92 s each on 16 vCPUs (Intel Xeon).", "Of these, the runs added for the analysis of the shells (methods run: r²SCAN) used 25 vCPU-minutes.", "Of these, the runs added for the analysis of the Fermi level (methods run: r²SCAN) used 21 vCPU-minutes.", "A calculation may also rest on runs that weren't added for it."]}}